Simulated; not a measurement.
{"formula": "MgGa2Te4", "space_group": "R-3m", "property": "band gap", "method": {"name": "HSE06, without phonons or spin–orbit coupling, but for the values that name the coupling", "program": "dft", "known_error": "In our tests on 27 semiconductors to which it gave under 1 eV, HSE06 missed the measured gap by 0.2 eV on average."}, "notes": ["HSE06's band edges were sought on its k-mesh, at points where the ground state's bands lie at or near their edges, and where its own levels pointed to a narrower gap. So a place that symmetry doesn't fix is usually taken from those bands, and is only rough.", "The change that spin–orbit coupling makes to the gap is from HSE06 made self-consistent with it.", "The gap with the coupling is the one to compare with measurement.", "In our tests on 16 gaps under 4 eV, HSE06 with the coupling was 0.2 eV narrower than measured on average, and it can be 1 eV narrower in an ionic crystal.", "Coordinates of k are in the reciprocal axes of the conventional cell."], "caution": "The crystal's structure or ground state is in some doubt; see the notes after the results.", "values": {"band_gap_eV": 0.63, "gap_type": "indirect, but nearly direct", "valence_top_at": "near k = (0, 0.09, 0.44)", "conduction_bottom_at": "Γ", "least_direct_gap_eV": 0.64, "least_direct_gap_at": "Γ", "band_gap_with_spin_orbit_eV": 0.36, "gap_type_with_spin_orbit": "direct, or nearly so", "least_direct_gap_with_spin_orbit_eV": 0.36}, "structure": {"cell": {"a": 4.217, "c": 41.854}, "sites": [["Mg", "3a", 0, 0, 0], ["Ga", "6c", 0, 0, 0.2365], ["Te", "6c", 0, 0, 0.1251], ["Te", "6c", 0, 0, 0.2969]], "relaxed_in": "r²SCAN+rVV10", "starting_structure": "a guess, made by putting other elements into a known structure and scaling its cell"}, "ground_state": {"method": "r²SCAN+rVV10", "program": "dft", "energy_above_hull_meV_per_atom": 27, "band_gap_eV": 0.27, "band_gap_with_spin_orbit_eV": 0.0, "magnetic_order": "none"}, "notes_on_the_results": {"notes": ["At their nearest, the two edges' k-points lie 0.17 Å⁻¹ apart.", "The remaining notes are on the crystal's structure and ground state.", "The crystal lies 27 meV per atom above another structure of this formula, one built by analogy with a form of ZnGa₂Te₄, in space group I-4."]}, "run_times": {"this_property": ["HSE06 single point with band energies, 2 runs (7 atoms, 100 k-points): 33 s (bands at 4 k-points) and 38 s (bands at 3 k-points) on 16 vCPUs (AMD EPYC).", "HSE06+SOC single point with band energies, 2 runs (7 atoms, 100 k-points): 1.8 min (bands at 1 k-point) and 2.9 min (bands at 3 k-points) on 32 vCPUs (AMD EPYC).", "Together these used 2.8 vCPU-hours."]}}